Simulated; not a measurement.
{"formula": "LaCrTe3", "space_group": "Pnma", "property": "orbital make-up of the electronic states", "method": {"name": "r²SCAN+rVV10, with Löwdin's projections of the states", "program": "our DFT code", "known_error": "In our tests on 61 crystals, our DFT code and VASP agreed within 0.05 eV on a centre and 1 point on a share nine times in ten, but another choice of orbitals often changes a share by 10 to 60% of itself, and typically moves a centre by 0.1 eV, or by 0.3 for an early metal's d and 0.7 for a metal's p."}, "notes": ["Our DFT code projects the states on free atoms' orbitals, made orthogonal by Löwdin's method, and our own script averages over energy, so counts and shares are approximate.", "A shell's centre is the mean energy of the middle 80% of its filled states, over all its element's atoms, and its marks are the means around their 10% and 90% points. Its count includes its share of the bonds, so a formally empty shell has one too.", "Energies are from the valence-band top, and states are counted down to −12 eV, or −17 for La 5d, Cr 3d, Te 5s and Te 5p. A shell may have gaps between its marks, so its centre is a mean and needn't be a level. Weight in a distant band can pull a mark far out, and the centre too.", "The shares of the highest filled and the lowest empty state are means over any states that are degenerate with them. Those within 0.3 eV can differ, since a flatter band nearby can outweigh that state.", "The rest of the states lies in shells that aren't named, such as most elements' outer s, or in no orbital, as between the atoms. Most metals' empty p shells aren't projected on, so their neighbours' counts and shares take in part of that weight.", "The d shell of La is wide enough to take in part of the neighbours' states, so its weight in the filled states can be too high.", "The f shell of La is empty in the free atom, so its count is mixed in from other states, and its weight in the filled states depends much on the projection.", "r²SCAN puts the empty f levels of La too low, so their share of the lowest empty states can be too high.", "These states are calculated without spin–orbit coupling, which would split Te 5p, and could mix or swap the make-up of the band edges.", "The remaining notes are on the crystal's structure and ground state.", "The ground state's band edges weren't searched for again with spin–orbit coupling, so its gap with that may be too wide. The ground state's two gaps alone don't show whether spin–orbit coupling has inverted the bands.", "r²SCAN+rVV10 can choose the wrong magnetic order, or give one to a crystal that really has none."], "caution": "The crystal's structure or ground state is in some doubt; see the notes after the results.", "values": {"filled_shells": {"La 5d": {"electrons_per_atom": 1.9, "centre_eV": null, "lower_mark_eV": null, "upper_mark_eV": -1.6}, "La 4f": {"electrons_per_atom": 0.2, "centre_eV": -2.09, "lower_mark_eV": -4.8, "upper_mark_eV": -0.8}, "Cr 3d": {"electrons_per_atom": 4.8, "centre_eV": -2.6, "lower_mark_eV": -4.5, "upper_mark_eV": -1.5}, "Te 5s": {"electrons_per_atom": 1.7, "centre_eV": -11.49, "lower_mark_eV": -12.3, "upper_mark_eV": -9.7}, "Te 5p": {"electrons_per_atom": 4.5, "centre_eV": -3.14, "lower_mark_eV": -5.0, "upper_mark_eV": -1.3}}, "shares_within_0.3_eV_of_the_valence_band_top_percent": {"Te 5p": 68, "La 5d": 10, "Cr 3d": 10, "La 4f": 4, "Te 5s": 1, "the rest": 6}, "shares_within_0.3_eV_of_the_conduction_band_bottom_percent": {"Cr 3d": 36, "Te 5p": 28, "La 5d": 22, "La 4f": 5, "Te 5s": 4, "the rest": 5}, "shares_of_the_highest_filled_state_percent": {"Te 5p": 60, "La 5d": 18, "Cr 3d": 8, "La 4f": 5, "Te 5s": 1, "the rest": 8}, "shares_of_the_lowest_empty_state_percent": {"La 5d": 39, "Te 5p": 26, "Cr 3d": 19, "La 4f": 6, "Te 5s": 4, "the rest": 7}}, "structure": {"cell": {"a": 8.817, "b": 4.276, "c": 14.819}, "sites": [["La", "4c", 0.1004, 0.25, 0.1713], ["Cr", "4c", 0.338, 0.25, 0.9494], ["Te", "4c", 0.1866, 0.25, 0.7888], ["Te", "4c", 0.345, 0.25, 0.503], ["Te", "4c", 0.4886, 0.25, 0.1086]], "relaxed_in": "r²SCAN+rVV10", "starting_structure": "a guess, made by putting other elements into another crystal's structure, and relaxing or resizing it with learned potentials"}, "ground_state": {"method": "r²SCAN+rVV10", "program": "our DFT code", "energy_above_hull_meV_per_atom": 0, "magnetic_order": "antiferromagnetic"}, "notes_on_the_results": {"notes": ["Part of La 5d lies far down, among the s bands, which pull its lower mark down to −10.0 eV, and can pull its centre too, which comes out at −3.61 eV, so neither is given as a value.", "The remaining notes are on the crystal's structure and ground state.", "Calculated moments can open a gap as narrow as this crystal's in one that is really a metal, as r²SCAN's do in TaSe₂, though a real gap may also be wider."]}, "run_times": {"this_property": ["Our DFT code, r²SCAN+rVV10 single point with density of states (40 atoms, 63 k-points, 208-point k-mesh for the density of states, spin-polarised): 13 min on 16 vCPUs (AMD EPYC)."]}}